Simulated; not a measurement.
{"material": "Pm-3m LaZn(100) on P6₁ In₂Se₃(10-10)", "family": "metals on semiconductors and insulators", "design": {"substrate": "In2Se3", "film": "LaZn", "fit": 1}, "method": "One abrupt interface between two stoichiometric slabs in vacuum, at 0 K, with the film strained to the substrate. Indices are on the axes of each space group's standard setting. Each crystal was relaxed beforehand in r²SCAN+rVV10 in VASP. The learned potential PET-MAD ranked its faces and endings, and with D3 chose the arrangement, and but for magnetic metals and some other magnets set the film's thinning and inner displacements and each slab's far face, which DFT holds as they are. r²SCAN+rVV10 in our DFT code (PAW, 480 eV, dipole correction) relaxed up to 6 Å on each side of the interface, and the same atoms of each slab alone, for up to three pairs of endings. The values are those of the pair with the highest work of separation less the cost of its two cuts, which is the potential's less what the bare slabs gain in DFT. That pair's bare substrate is then looked up in a table, made once beforehand, of the slabs that this library's calculations relaxed for the same cut of that face. The lowest in the same cell and on the same k-mesh is taken, unless one on another mesh, or in a smaller cell that tiles this one, is clearly lower. Any with more paired anions is passed over. The table's slab is run as it stands, in this cell and on this k-mesh, and here it's 0.05 J/m² lower than the search's own. So the work of separation, the substrate's bare levels and the dipole are that slab's. The bare film is the search's own, and may not be its lowest. The field that carries the joined cell's band edges to the interface is still fitted with the search's own slab. Band edges are those of the unstrained bulk crystals in HSE06, plus any spin–orbit shift, lined up by the atoms' potentials in each slab's middle, and followed to the interface along any field there. The spin–orbit shifts of In₂Se₃ are from r²SCAN in VASP. For In₂Se₃, VASP's first run ended with a residual of over 0.02 in its density, so the shifts are a second's, which left the kinetic energy's density unmixed.", "check_against_measurements": {"summary": "The barriers were compared with published measurements on 249 pairs, whatever face was measured and with a pair's two barriers related by its measured gap, and were 0.45 eV off for electrons and 0.53 for holes (root mean square), with the largest misses on wide gaps. Their differences between two substrates under one metal beat predicting none, though for electrons only narrowly without the gaps of over 5 eV, but those between two metals on one substrate didn't: they were 0.44 eV off against 0.38, though 70% of those measured at 0.2 eV or more had the right sign. The works were compared with those of 62 pairs, mostly from liquid drops on ceramics or glass and then raised by 28% (the median by which the solid metals' calculated surface energies exceed their liquids' measured surface tensions), and were 0.76 J/m² too high on average, most of all on nitrides, SiC and diamond, and their differences were worse than predicting none (1.04 against 0.54 J/m²). The dipole is unchecked. Where two metals' barriers were calculated to differ by 0.65 eV or more, the measured difference was typically a third of that, so a ranking of metals is the calculation's, and may not hold in real contacts. The 25 electron barriers that were calculated at 0.6 eV or less, with 1.5 eV or more for holes, were 0.5 eV too low on average. About a fifth of the library was added after this comparison: most of its magnets, ordered alloys and semimetals, every crystal of over 24 atoms, and those with Pr, Nd or a noble gas. Eleven electron barriers with those metals, seven of them Cr's, were then 0.77 eV off, or 0.43 without Cr on BN, which was 2.2 eV too low. Three more were stopped unfinished.", "properties": {"electron barrier": {"bar": "missed, with an error in a change of substrate of 0.63 eV, against a bar of 0.40 and 1.31 for predicting no change", "least_change_taken_as_resolved": "0.65 eV"}, "hole barrier": {"bar": "missed, with an error in a change of substrate of 0.80 eV, against a bar of 0.40 and 1.71 for predicting no change", "least_change_taken_as_resolved": "0.8 eV"}}, "failed": {"a barrier's change between two metals on one substrate": "an error of 0.44 eV, against a bar of 0.40 and 0.38 for predicting no change", "work of separation": "an error in a change of 1.04 J/m², against a bar of 0.45 and 0.54 for predicting no change"}}, "known_limit": "Against measurements of liquid metals on crystals with a gap, this method's works of separation did worse than predicting no change. They are those of ideal, clean faces, and can be many times the measured ones, above all on diamond, SiC and nitrides.", "warnings": ["Only those faces of In₂Se₃ that have small cells were tried, so it may have one of lower energy.", "Nothing tests how far the two crystals would react in time, or whether this interface could be grown. Other faces, endings or oxygen contents can give very different values."], "caution": "Some of these results are doubtful; see the notes after them.", "substrate": {"formula": "In2Se3", "space_group": "P6_1", "lattice_lengths_A": [7.203, 7.203, 19.316], "face": "(10-10)", "cells_in_the_ending": 1, "outer_planes_before_relaxing": "In₂Se₄, In₂Se₂ at 0.4 Å, Se₃ at 2.0 Å, In₄Se at 2.3 Å", "on_the_relaxed_bare_face": "each element's outermost atom lies at a depth of 0.0 Å for Se and 1.0 Å for In", "hse06_gap_eV": 1.86, "r2scan_rvv10_gap_without_spin_orbit_coupling_eV": 1.48, "spin_orbit_coupling_included": true, "bare_ionisation_energy_eV": 6.35, "bare_electron_affinity_eV": 4.49}, "film": {"formula": "LaZn", "space_group": "Pm-3m", "lattice_lengths_A": [3.736, 3.736, 3.736], "face": "(100)", "cells_in_the_ending": 1, "outer_planes_before_relaxing": "La, Zn at 1.9 Å", "on_the_relaxed_bare_face": "each element's outermost atom lies at a depth of 0.0 Å for La and 1.6 Å for Zn", "note": "The lattice lengths are the unstrained crystal's, and the bare levels the strained film's.", "bare_work_function_eV": 2.96}, "fit": "10 cells of LaZn(100) on 1 of In₂Se₃(10-10), with [010] along [1-210], in 139.1 Å² and 200 atoms; the film is strained by +3.4% and −3.6% in the plane and +0.2% along its normal", "values": {"electron_barrier_eV": null, "hole_barrier_eV": null, "work_of_separation_J_per_m2": null, "shortest_distance_across_A": null, "interface_dipole_eV": null}, "standard_errors": {}, "definitions": {"electron_barrier_eV": "The substrate's conduction edge less the Fermi level.", "hole_barrier_eV": "The Fermi level less the substrate's valence edge.", "work_of_separation_J_per_m2": "The energy to part the interface into two relaxed slabs, with the film still strained.", "shortest_distance_across_A": "The shortest distance between an atom of the substrate and one of the film.", "interface_dipole_eV": "How far joining raises the film's levels against the substrate's, from where a common vacuum level puts them."}, "search": ["In₂Se₃ ends, before relaxing and in one cell of its face, in In₂Se₄, In₂Se₂ at 0.4 Å, Se₃ at 2.0 Å, In₄Se at 2.3 Å", "LaZn ends, before relaxing and in one cell of its face, in La, Zn at 1.9 Å"], "other_endings": null, "bonding": null, "structure": {"cell_A": [[7.203, 0.0, 0.0], [0.0, 19.316, 0.0], [0.0, 0.0, 51.84]], "symbols": "Se Se Se In Se In In In Se Se Se Se Se In In In In Se Se Se Se Se In In In Se In Se Se Se Se Se Se In Se In In In Se Se Se Se Se In In In In Se Se Se Se Se In In In Se In Se Se Se Se Se Se In Se In In In Se Se Se Se Se In In In In Se Se Se Se Se In In In Se In Se Se Se Se Se Se In Se In In In Se Se Se Se Se In In In In Se Se Se Se Se In In In Se In Se Se Se Zn La Zn La Zn La Zn La Zn La Zn La Zn La Zn La Zn La Zn La Zn La Zn La Zn La Zn La Zn La Zn La Zn La Zn La Zn La Zn La Zn La Zn La Zn La Zn La Zn La Zn La Zn La Zn La Zn La Zn La Zn La Zn La Zn La Zn La Zn La Zn La Zn La Zn La Zn La Zn La", "substrate_atoms": 120, "positions_from_the_learned_potential_A": [[2.48, 18.68, 6.96], [4.63, 10.37, 6.82], [2.42, 6.29, 6.83], [2.98, 3.97, 7.48], [5.3, 15.63, 7.12], [4.66, 0.6, 7.56], [4.36, 12.81, 7.54], [2.75, 16.02, 7.65], [5.07, 2.86, 6.56], [2.02, 13.69, 6.96], [5.8, 6.84, 8.73], [1.23, 9.59, 8.91], [1.25, 2.77, 8.97], [1.19, 6.95, 8.99], [5.76, 9.68, 9.0], [1.43, 19.25, 9.37], [6.25, 16.29, 9.37], [6.12, 12.7, 9.49], [5.99, 19.05, 9.52], [1.54, 16.51, 9.94], [5.13, 3.63, 10.93], [2.16, 12.81, 11.1], [4.76, 6.54, 11.1], [2.56, 3.28, 11.21], [2.27, 10.16, 11.22], [2.17, 6.09, 11.25], [4.66, 13.39, 11.42], [4.6, 16.05, 11.36], [2.92, 0.42, 11.44], [4.71, 9.37, 11.42], [6.08, 18.99, 13.19], [0.73, 10.05, 13.3], [6.27, 6.39, 13.31], [6.08, 3.75, 13.33], [1.41, 15.77, 13.36], [1.29, 0.53, 13.43], [1.05, 12.89, 13.51], [6.03, 16.11, 13.58], [1.4, 3.17, 13.58], [5.69, 13.27, 13.75], [2.24, 6.83, 15.01], [4.87, 9.61, 15.2], [4.67, 2.9, 15.3], [4.79, 6.97, 15.37], [2.23, 9.67, 15.4], [4.98, 0.01, 15.54], [2.41, 16.63, 15.56], [2.53, 12.55, 15.63], [2.33, 19.27, 15.74], [4.96, 16.49, 15.92], [1.51, 3.61, 17.18], [5.8, 12.83, 17.35], [1.17, 6.45, 17.36], [6.15, 3.23, 17.43], [5.92, 10.19, 17.51], [5.79, 6.12, 17.58], [1.12, 13.41, 17.6], [0.93, 16.05, 17.62], [6.48, 0.39, 17.64], [1.12, 9.34, 17.75], [2.48, 18.99, 19.43], [4.33, 10.05, 19.54], [2.67, 6.39, 19.55], [2.48, 3.75, 19.57], [5.01, 15.77, 19.59], [4.89, 0.53, 19.67], [4.65, 12.89, 19.74], [2.43, 16.11, 19.81], [5.0, 3.17, 19.82], [2.09, 13.27, 19.99], [5.84, 6.83, 21.25], [1.27, 9.61, 21.44], [1.07, 2.9, 21.54], [1.19, 6.97, 21.61], [5.83, 9.67, 21.64], [1.38, 0.01, 21.78], [6.01, 16.63, 21.8], [6.14, 12.55, 21.87], [5.93, 19.27, 21.98], [1.36, 16.49, 22.16], [5.12, 3.61, 23.42], [2.2, 12.83, 23.59], [4.77, 6.45, 23.6], [2.55, 3.23, 23.67], [2.31, 10.19, 23.74], [2.19, 6.12, 23.82], [4.72, 13.41, 23.84], [4.53, 16.05, 23.86], [2.87, 0.39, 23.87], [4.73, 9.34, 23.98], [6.1, 18.87, 25.83], [0.72, 10.06, 25.78], [6.54, 6.43, 25.57], [6.12, 3.81, 25.79], [1.62, 15.84, 25.94], [1.37, 0.36, 25.98], [1.11, 13.15, 25.96], [6.33, 16.2, 25.74], [1.37, 3.04, 26.1], [5.74, 13.51, 26.29], [2.44, 6.9, 27.44], [4.99, 9.9, 27.63], [4.58, 3.38, 27.83], [4.97, 7.3, 27.35], [2.32, 9.81, 27.77], [5.35, 0.67, 28.34], [3.31, 16.14, 28.26], [2.68, 12.59, 27.95], [2.64, 19.05, 28.23], [5.67, 17.13, 30.28], [0.97, 3.04, 30.09], [4.75, 12.81, 31.02], [2.55, 5.63, 29.75], [5.67, 4.26, 30.12], [5.16, 9.35, 30.2], [6.42, 6.81, 29.58], [1.69, 12.83, 30.31], [1.96, 16.52, 31.28], [5.46, 1.26, 31.74], [1.48, 9.81, 30.42], [1.63, 12.8, 45.28], [7.03, 14.73, 43.62], [1.63, 12.81, 41.75], [7.02, 14.74, 39.89], [1.62, 12.81, 38.01], [0.02, 14.85, 36.16], [1.32, 12.64, 34.55], [6.72, 15.03, 31.89], [1.63, 8.94, 45.28], [7.03, 10.87, 43.62], [1.63, 8.95, 41.75], [7.02, 10.88, 39.89], [1.62, 8.95, 38.01], [6.96, 10.75, 36.41], [1.39, 9.08, 34.58], [6.89, 11.22, 32.49], [1.63, 5.08, 45.28], [7.03, 7.01, 43.62], [1.63, 5.08, 41.75], [7.02, 7.02, 39.89], [1.62, 5.08, 38.01], [7.06, 6.67, 36.03], [2.15, 5.25, 34.13], [0.76, 7.38, 32.17], [1.63, 1.21, 45.28], [7.03, 3.14, 43.62], [1.63, 1.22, 41.75], [7.02, 3.15, 39.89], [1.62, 1.22, 38.01], [7.04, 3.04, 36.27], [1.95, 0.92, 33.95], [7.14, 3.28, 33.04], [1.63, 16.67, 45.28], [7.03, 18.6, 43.62], [1.63, 16.67, 41.75], [7.02, 18.61, 39.89], [1.62, 16.67, 38.01], [6.95, 18.77, 35.92], [1.38, 16.97, 34.1], [0.57, 19.19, 30.45], [5.23, 12.8, 45.28], [3.42, 14.73, 43.62], [5.23, 12.81, 41.75], [3.42, 14.74, 39.89], [5.22, 12.81, 38.01], [3.42, 14.88, 36.2], [5.52, 12.94, 34.7], [3.23, 14.34, 33.02], [5.23, 8.94, 45.28], [3.42, 10.87, 43.62], [5.23, 8.95, 41.75], [3.42, 10.88, 39.89], [5.22, 8.95, 38.01], [3.48, 11.06, 36.14], [5.74, 8.86, 34.26], [3.41, 10.47, 32.75], [5.23, 5.08, 45.28], [3.42, 7.01, 43.62], [5.23, 5.08, 41.75], [3.42, 7.02, 39.89], [5.22, 5.08, 38.01], [3.48, 7.28, 36.08], [4.96, 4.82, 34.51], [4.47, 6.72, 32.27], [5.23, 1.21, 45.28], [3.42, 3.14, 43.62], [5.23, 1.22, 41.75], [3.42, 3.15, 39.89], [5.22, 1.22, 38.01], [3.22, 3.13, 36.15], [4.86, 1.41, 34.39], [3.22, 3.13, 32.0], [5.23, 16.67, 45.28], [3.42, 18.6, 43.62], [5.23, 16.67, 41.75], [3.42, 18.61, 39.89], [5.22, 16.67, 38.01], [3.36, 18.54, 36.21], [5.43, 16.43, 34.42], [4.02, 18.21, 32.46]], "relaxed_positions_A": [[2.48, 18.68, 6.96], [4.63, 10.37, 6.82], [2.42, 6.29, 6.83], [2.98, 3.97, 7.48], [5.3, 15.63, 7.12], [4.66, 0.6, 7.56], [4.36, 12.81, 7.54], [2.75, 16.02, 7.65], [5.07, 2.86, 6.56], [2.02, 13.69, 6.96], [5.8, 6.84, 8.73], [1.23, 9.59, 8.91], [1.25, 2.77, 8.97], [1.19, 6.95, 8.99], [5.76, 9.68, 9.0], [1.43, 19.25, 9.37], [6.25, 16.29, 9.37], [6.12, 12.7, 9.49], [5.99, 19.05, 9.52], [1.54, 16.51, 9.94], [5.13, 3.63, 10.93], [2.16, 12.81, 11.1], [4.76, 6.54, 11.1], [2.56, 3.28, 11.21], [2.27, 10.16, 11.22], [2.17, 6.09, 11.25], [4.66, 13.39, 11.42], [4.6, 16.05, 11.36], [2.92, 0.42, 11.44], [4.71, 9.37, 11.42], [6.08, 18.99, 13.19], [0.73, 10.05, 13.3], [6.27, 6.39, 13.31], [6.08, 3.75, 13.33], [1.41, 15.77, 13.36], [1.29, 0.53, 13.43], [1.05, 12.89, 13.51], [6.03, 16.11, 13.58], [1.4, 3.17, 13.58], [5.69, 13.27, 13.75], [2.24, 6.83, 15.01], [4.87, 9.61, 15.2], [4.67, 2.9, 15.3], [4.79, 6.97, 15.37], [2.23, 9.67, 15.4], [4.98, 0.01, 15.54], [2.41, 16.63, 15.56], [2.53, 12.55, 15.63], [2.33, 19.27, 15.74], [4.96, 16.49, 15.92], [1.51, 3.61, 17.18], [5.8, 12.83, 17.35], [1.17, 6.45, 17.36], [6.15, 3.23, 17.43], [5.92, 10.19, 17.51], [5.79, 6.12, 17.58], [1.12, 13.41, 17.6], [0.93, 16.05, 17.62], [6.48, 0.39, 17.64], [1.12, 9.34, 17.75], [2.48, 18.99, 19.43], [4.33, 10.05, 19.54], [2.67, 6.39, 19.55], [2.48, 3.75, 19.57], [5.01, 15.77, 19.59], [4.89, 0.53, 19.67], [4.65, 12.89, 19.74], [2.43, 16.11, 19.81], [5.0, 3.17, 19.82], [2.09, 13.27, 19.99], [5.84, 6.83, 21.25], [1.27, 9.61, 21.44], [1.07, 2.9, 21.54], [1.19, 6.97, 21.61], [5.83, 9.67, 21.64], [1.38, 0.01, 21.78], [6.01, 16.63, 21.8], [6.14, 12.55, 21.87], [5.93, 19.27, 21.98], [1.36, 16.49, 22.16], [5.12, 3.61, 23.42], [2.2, 12.83, 23.59], [4.77, 6.45, 23.6], [2.55, 3.23, 23.67], [2.31, 10.19, 23.74], [2.19, 6.12, 23.82], [4.72, 13.41, 23.84], [4.53, 16.05, 23.86], [2.87, 0.39, 23.87], [4.73, 9.34, 23.98], [6.06, 19.03, 25.69], [0.72, 9.98, 25.75], [6.51, 6.43, 25.59], [6.13, 3.81, 25.78], [1.31, 15.87, 26.34], [1.31, 0.42, 25.94], [1.09, 13.16, 25.95], [5.91, 16.22, 26.15], [1.4, 3.09, 26.09], [5.74, 13.3, 26.24], [2.42, 6.86, 27.46], [5.0, 9.84, 27.66], [4.55, 3.3, 27.74], [4.95, 7.25, 27.41], [2.34, 9.78, 27.75], [5.45, 0.71, 28.22], [3.53, 16.69, 27.71], [2.73, 12.58, 27.86], [2.61, 19.17, 28.22], [5.4, 17.04, 30.22], [0.89, 3.0, 30.0], [4.79, 12.62, 30.93], [2.33, 5.59, 29.8], [5.5, 4.17, 30.09], [5.17, 9.29, 30.25], [6.37, 6.7, 29.63], [1.58, 12.81, 30.15], [1.81, 16.53, 31.28], [5.32, 1.23, 31.65], [1.38, 9.84, 30.34], [1.65, 12.81, 45.37], [7.05, 14.74, 43.71], [1.65, 12.81, 41.84], [7.05, 14.75, 39.98], [1.65, 12.81, 38.1], [0.02, 14.77, 36.19], [1.54, 12.69, 34.54], [6.61, 15.0, 31.86], [1.65, 8.94, 45.37], [7.05, 10.87, 43.71], [1.65, 8.95, 41.84], [7.05, 10.88, 39.98], [1.65, 8.95, 38.1], [6.97, 10.79, 36.39], [1.41, 9.09, 34.57], [7.02, 11.31, 32.5], [1.65, 5.08, 45.37], [7.05, 7.01, 43.71], [1.65, 5.09, 41.84], [7.05, 7.02, 39.98], [1.65, 5.09, 38.1], [7.03, 6.72, 36.11], [2.08, 5.18, 34.2], [0.59, 7.46, 32.23], [1.65, 1.22, 45.37], [7.05, 3.15, 43.71], [1.65, 1.22, 41.84], [7.05, 3.16, 39.98], [1.65, 1.22, 38.1], [7.18, 3.09, 36.17], [1.87, 0.94, 34.02], [7.1, 3.22, 32.94], [1.65, 16.67, 45.37], [7.05, 18.6, 43.71], [1.65, 16.68, 41.84], [7.05, 18.61, 39.98], [1.65, 16.68, 38.1], [7.01, 18.69, 36.03], [1.23, 16.9, 34.05], [0.42, 19.11, 30.49], [5.25, 12.81, 45.37], [3.45, 14.74, 43.71], [5.25, 12.81, 41.84], [3.45, 14.75, 39.98], [5.25, 12.81, 38.1], [3.43, 14.94, 36.22], [5.41, 12.95, 34.62], [3.28, 14.33, 32.72], [5.25, 8.94, 45.37], [3.45, 10.87, 43.71], [5.25, 8.95, 41.84], [3.45, 10.88, 39.98], [5.25, 8.95, 38.1], [3.52, 11.04, 36.23], [5.72, 8.85, 34.28], [3.45, 10.37, 32.68], [5.25, 5.08, 45.37], [3.45, 7.01, 43.71], [5.25, 5.09, 41.84], [3.45, 7.02, 39.98], [5.25, 5.09, 38.1], [3.47, 7.23, 36.13], [5.01, 4.84, 34.5], [4.25, 6.58, 32.23], [5.25, 1.22, 45.37], [3.45, 3.15, 43.71], [5.25, 1.22, 41.84], [3.45, 3.16, 39.98], [5.25, 1.22, 38.1], [3.31, 3.13, 36.18], [4.92, 1.39, 34.34], [3.1, 3.08, 32.07], [5.25, 16.67, 45.37], [3.45, 18.6, 43.71], [5.25, 16.68, 41.84], [3.45, 18.61, 39.98], [5.25, 16.68, 38.1], [3.37, 18.52, 36.22], [5.49, 16.48, 34.42], [3.87, 18.23, 32.51]], "largest_force_eV_per_A": 0.071}, "notes_on_the_results": {"warnings": ["The joined cell has rearranged, moving an atom of Se in In₂Se₃ by 2.1 Å and an atom of La in LaZn by 2.1 Å, and another search could end elsewhere.", "The crystals have begun to react or mix, and the values include that. These atoms have lost at least half of their shortest bonds to their own crystal, and are bonded to the other: 3 Se of In₂Se₃ (from In to La), 1 Se of In₂Se₃ (from In to Zn) and 1 La of LaZn (from Zn to Se).", "The method joins the film to the table's slab again only where under 0.5 J/m² of work is left, so this joined cell is the search's own, and may not be the lowest. A lower one would have a higher work, and could have another line-up and dipole.", "The comparison with measurements had each search's own bare slabs and joined cell, so it doesn't test a work that is found this way."], "why_null": "Values of electron_barrier_eV, hole_barrier_eV, work_of_separation_J_per_m2, shortest_distance_across_A, interface_dipole_eV, other_endings and bonding that aren't known to be sound are left out."}, "run_times": ["structure search with the learned potential PET-MAD and D3 (200 atoms): 569 s on 16 vCPUs (AMD EPYC).", "r²SCAN+rVV10 potentials and edges of a bulk crystal in our DFT code (30 atoms): 32 s on 16 vCPUs (AMD EPYC).", "HSE06 band edges of a bulk crystal in our DFT code (30 atoms): 81 s on 60 vCPUs (Intel Xeon).", "r²SCAN+rVV10 relaxation of a slab in our DFT code, 2 runs (120 to 200 atoms): 434 to 2,756 s each on 16 vCPUs (AMD EPYC, Intel Xeon).", "r²SCAN+rVV10 single point of a slab in our DFT code (200 atoms): 717 s on 60 vCPUs (Intel Xeon).", "r²SCAN+rVV10 single point of a slab in our DFT code (120 atoms): 284 s on 16 vCPUs (AMD EPYC).", "r²SCAN+rVV10 relaxation of a slab in our DFT code, 2 runs (80 atoms): 565 to 729 s each on 16 vCPUs (AMD EPYC).", "r²SCAN+rVV10 single point of a slab in our DFT code, 2 runs (80 atoms): 557 to 620 s each on 16 vCPUs (AMD EPYC).", "r²SCAN+rVV10 relaxation of a slab in our DFT code, 3 runs (200 atoms): 2,309 to 8,815 s each on 60 vCPUs (AMD EPYC, Intel Xeon).", "r²SCAN+rVV10 single point of a slab in our DFT code (200 atoms): 4,505 s on 60 vCPUs (AMD EPYC).", "r²SCAN+rVV10 single point of the table's slab in our DFT code (120 atoms): 625 s on 16 vCPUs (Intel Xeon).", "HSE06 band edges of In₂Se₃, at listed points and over the zone, in our DFT code (30 atoms): 44 s on 16 vCPUs (AMD EPYC)."]}